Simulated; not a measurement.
{"series": "Wet etching by NH₂O⁻, with 3 further water molecules: MH with three M′H₃ groups, one of which leaves", "what_changes": "the elements M and M′", "about": "These values are gathered from the members' own records, and the series may have further members that aren't given here. A pair of members is compared in the methods that have both. The methods disagree on it if two put it in opposite orders, each by more than any stated margin, and it's otherwise too close to tell if one is within that margin. Signs are counted likewise. A percentage is null where the mean size is within the margin. Agreement between methods doesn't show that they're right.", "quantities": [{"quantity": "the free-energy barrier at 25 °C, in kJ/mol, as the largest rise from the separate reactants, their complex or an intermediate", "methods_and_checks": ["Each cluster is a free molecule, whose name gives the bond that breaks after a dash, or as atoms 1 and 2 of its SMILES, and one step's rate isn't a film's etch rate. The functionals' values are def2-TZVPD single points by PySCF 2.15.1, in SMD water unless another continuum is named, on B3LYP-D4's structures, which a learned potential proposed, and with B3LYP-D4's vibrations. Any CCSD(T) is Psi4 1.11's DLPNO, with MP2's correction to the basis limit and ωB97M-V's solvation. The separate reactants are the cluster alone, and the etchant with its waters, each at 1 mol/L but for water, which is pure. Every method's barrier is along the path whose top is the lowest found by ωB97M-V, though it may start from a minimum beside that path, and every method's highest free energy is on that same path, which needn't be the lowest by the other methods. These calculations missed their check against measurements. ωB97M-V's barriers are 13 kJ/mol (17%) off on average for molecules in water, and order 49 of 53 clearly different pairs rightly, but its differences are about as far off as the measured ones are large. Against films' etch rates it's 27 kJ/mol (30%) off for Si, Ge and their compounds, and 44 (54%) too low for metals' oxides. It orders only 24 of 35 clear pairs of films rightly, and wrongly makes nitride faster than silica in dilute HF, and Ge slower than Si in H₂O₂."], "members": [{"member": "SiH(SiH₃)₂–SiH₃", "note": "Associative.", "ωB97M-V": 73.3, "PBE0-D3(BJ)": 88.3, "r²SCAN-D4": 78.1, "LC-ωPBE-D3(BJ)": 93.2, "CCSD(T)": 91.1, "ωB97M-V in C-PCM": 66.2}, {"member": "SiH(GeH₃)₂–GeH₃", "note": "Associative.", "ωB97M-V": 69.3, "PBE0-D3(BJ)": 78.6, "r²SCAN-D4": 67.6, "LC-ωPBE-D3(BJ)": 86.1, "ωB97M-V in C-PCM": 61.8}, {"member": "GeH(SiH₃)₂–SiH₃", "note": "Direct.", "ωB97M-V": 140.5, "PBE0-D3(BJ)": 148.4, "r²SCAN-D4": 136.7, "LC-ωPBE-D3(BJ)": 155.8, "ωB97M-V in C-PCM": 134.7}, {"member": "GeH(GeH₃)₂–GeH₃", "note": "Direct.", "ωB97M-V": 133.4, "PBE0-D3(BJ)": 134.8, "r²SCAN-D4": 124.5, "LC-ωPBE-D3(BJ)": 144.7, "ωB97M-V in C-PCM": 138.1}], "agreement": {"margin": 4.0, "all methods": {"on_each_member's_sign": {"agree": 4, "disagree": 0}, "on_each_pair's_order": {"agree": 4, "disagree": 0, "too_close_to_tell": 2}}, "PBE0-D3(BJ) against ωB97M-V": {"on_each_member's_sign": {"agree": 4, "disagree": 0}, "on_each_pair's_order": {"agree": 5, "disagree": 0, "too_close_to_tell": 1}, "mean_difference": 8.4, "mean_absolute_difference_as_percent_of_the_mean_size": 8.1, "mean_absolute_difference_in_changes_between_members_as_percent_of_their_mean_size": 15.4}, "r²SCAN-D4 against ωB97M-V": {"on_each_member's_sign": {"agree": 4, "disagree": 0}, "on_each_pair's_order": {"agree": 5, "disagree": 0, "too_close_to_tell": 1}, "mean_difference": -2.4, "mean_absolute_difference_as_percent_of_the_mean_size": 4.6, "mean_absolute_difference_in_changes_between_members_as_percent_of_their_mean_size": 15.8}, "LC-ωPBE-D3(BJ) against ωB97M-V": {"on_each_member's_sign": {"agree": 4, "disagree": 0}, "on_each_pair's_order": {"agree": 5, "disagree": 0, "too_close_to_tell": 1}, "mean_difference": 15.8, "mean_absolute_difference_as_percent_of_the_mean_size": 15.2, "mean_absolute_difference_in_changes_between_members_as_percent_of_their_mean_size": 10.0}, "ωB97M-V in C-PCM against ωB97M-V": {"on_each_member's_sign": {"agree": 4, "disagree": 0}, "on_each_pair's_order": {"agree": 4, "disagree": 0, "too_close_to_tell": 2}, "mean_difference": -3.93, "mean_absolute_difference_as_percent_of_the_mean_size": 6.0, "mean_absolute_difference_in_changes_between_members_as_percent_of_their_mean_size": 13.8}}}, {"quantity": "the path's highest free energy above the separate reactants at 25 °C, in kJ/mol", "methods_and_checks": ["Each cluster is a free molecule, whose name gives the bond that breaks after a dash, or as atoms 1 and 2 of its SMILES, and one step's rate isn't a film's etch rate. The functionals' values are def2-TZVPD single points by PySCF 2.15.1, in SMD water unless another continuum is named, on B3LYP-D4's structures, which a learned potential proposed, and with B3LYP-D4's vibrations. Any CCSD(T) is Psi4 1.11's DLPNO, with MP2's correction to the basis limit and ωB97M-V's solvation. The separate reactants are the cluster alone, and the etchant with its waters, each at 1 mol/L but for water, which is pure. Every method's barrier is along the path whose top is the lowest found by ωB97M-V, though it may start from a minimum beside that path, and every method's highest free energy is on that same path, which needn't be the lowest by the other methods. These calculations missed their check against measurements. ωB97M-V's barriers are 13 kJ/mol (17%) off on average for molecules in water, and order 49 of 53 clearly different pairs rightly, but its differences are about as far off as the measured ones are large. Against films' etch rates it's 27 kJ/mol (30%) off for Si, Ge and their compounds, and 44 (54%) too low for metals' oxides. It orders only 24 of 35 clear pairs of films rightly, and wrongly makes nitride faster than silica in dilute HF, and Ge slower than Si in H₂O₂."], "members": [{"member": "SiH(SiH₃)₂–SiH₃", "ωB97M-V": 73.3, "PBE0-D3(BJ)": 88.3, "r²SCAN-D4": 78.1, "LC-ωPBE-D3(BJ)": 93.2, "CCSD(T)": 91.1, "ωB97M-V in C-PCM": 66.2}, {"member": "SiH(GeH₃)₂–GeH₃", "ωB97M-V": 69.3, "PBE0-D3(BJ)": 78.6, "r²SCAN-D4": 67.6, "LC-ωPBE-D3(BJ)": 86.1, "ωB97M-V in C-PCM": 61.8}, {"member": "GeH(SiH₃)₂–SiH₃", "ωB97M-V": 140.5, "PBE0-D3(BJ)": 148.4, "r²SCAN-D4": 136.7, "LC-ωPBE-D3(BJ)": 155.8, "ωB97M-V in C-PCM": 134.7}, {"member": "GeH(GeH₃)₂–GeH₃", "ωB97M-V": 133.4, "PBE0-D3(BJ)": 134.8, "r²SCAN-D4": 124.5, "LC-ωPBE-D3(BJ)": 144.7, "ωB97M-V in C-PCM": 138.1}], "agreement": {"margin": 4.0, "all methods": {"on_each_member's_sign": {"agree": 4, "disagree": 0}, "on_each_pair's_order": {"agree": 4, "disagree": 0, "too_close_to_tell": 2}}, "PBE0-D3(BJ) against ωB97M-V": {"on_each_member's_sign": {"agree": 4, "disagree": 0}, "on_each_pair's_order": {"agree": 5, "disagree": 0, "too_close_to_tell": 1}, "mean_difference": 8.4, "mean_absolute_difference_as_percent_of_the_mean_size": 8.1, "mean_absolute_difference_in_changes_between_members_as_percent_of_their_mean_size": 15.4}, "r²SCAN-D4 against ωB97M-V": {"on_each_member's_sign": {"agree": 4, "disagree": 0}, "on_each_pair's_order": {"agree": 5, "disagree": 0, "too_close_to_tell": 1}, "mean_difference": -2.4, "mean_absolute_difference_as_percent_of_the_mean_size": 4.6, "mean_absolute_difference_in_changes_between_members_as_percent_of_their_mean_size": 15.8}, "LC-ωPBE-D3(BJ) against ωB97M-V": {"on_each_member's_sign": {"agree": 4, "disagree": 0}, "on_each_pair's_order": {"agree": 5, "disagree": 0, "too_close_to_tell": 1}, "mean_difference": 15.8, "mean_absolute_difference_as_percent_of_the_mean_size": 15.2, "mean_absolute_difference_in_changes_between_members_as_percent_of_their_mean_size": 10.0}, "ωB97M-V in C-PCM against ωB97M-V": {"on_each_member's_sign": {"agree": 4, "disagree": 0}, "on_each_pair's_order": {"agree": 4, "disagree": 0, "too_close_to_tell": 2}, "mean_difference": -3.93, "mean_absolute_difference_as_percent_of_the_mean_size": 6.0, "mean_absolute_difference_in_changes_between_members_as_percent_of_their_mean_size": 13.8}}}]}